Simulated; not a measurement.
{"formula": "Zr5SbAs2", "space_group": "I4/mcm", "property": "Bader charges", "method": {"name": "r²SCAN, with Bader's analysis of the density", "program": "our DFT code", "known_error": "In our tests on over 100 crystals, our DFT code's and VASP's mean charges of an element differed by 0.01 e in the median, and by about 0.3 e at most, in perchlorates, where our DFT code's match a calculation with all the electrons."}, "notes": ["Sites are numbered by element in the order of the structure's list, and are given only where an element's atoms differ by 0.05 e or more.", "A Bader charge is not an oxidation state: in a salt it's usually smaller, and in an alloy it also counts how the atoms share the space.", "Our own script averages the atoms' charges, and gives any maximum of the density on a bond between two like atoms of a non-metal or metalloid to those atoms.", "Electrons between the atoms, as in an electride, count as an atom's unless the density has a maximum there.", "The values leave out spin–orbit coupling."], "structure": {"cell": {"a": 7.149, "c": 12.776}, "sites": [["Zr", "4c", 0, 0, 0], ["Zr", "16l", 0.1561, 0.6561, 0.146], ["Sb", "4a", 0, 0, 0.25], ["As", "8h", 0.3548, 0.8548, 0]], "relaxed_in": "r²SCAN", "starting_structure": "a guess, made by putting other elements into another crystal's structure, and relaxing or resizing it with learned potentials"}, "values": {"mean_charges_e": {"Zr": 1.05, "Sb": -1.85, "As": -1.71}, "charges_of_unlike_sites_e": {"Zr1": 1.09, "Zr2": 1.04}, "mean_basin_volumes_Å3": {"Zr": 17.3, "Sb": 30.8, "As": 23.0}}, "ground_state": {"method": "r²SCAN", "program": "our DFT code", "energy_above_hull_meV_per_atom": 0, "magnetic_order": "none"}, "run_times": {"this_property": ["Our DFT code, r²SCAN single point with Bader charges (16 atoms, 288 k-points): 41 s on 4 vCPUs (AMD EPYC)."]}}